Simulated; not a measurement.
{"formula": "La8Sn5As", "space_group": "I-4", "property": "orbital make-up of the electronic states", "method": {"name": "r²SCAN, with Löwdin's projections of the states", "program": "our DFT code", "known_error": "In our tests on 61 crystals, our DFT code and VASP agreed within 0.05 eV on a centre and 1 point on a share nine times in ten, but another choice of orbitals often changes a share by 10 to 60% of itself, and typically moves a centre by 0.1 eV, or by 0.3 for an early metal's d and 0.7 for a metal's p."}, "notes": ["Our DFT code projects the states on free atoms' orbitals, made orthogonal by Löwdin's method, and our own script averages over energy, so counts and shares are approximate.", "A shell's centre is the mean energy of the middle 80% of its filled states, over all its element's atoms, and its marks are the means around their 10% and 90% points. Its count includes its share of the bonds, so a formally empty shell has one too.", "Energies are from the Fermi level, and states are counted down to −12 eV, or −17 for La 5d, Sn 5s, Sn 5p, As 4s and As 4p. A shell may have gaps between its marks, so its centre is a mean and needn't be a level. Weight in a distant band can pull a mark far out, and the centre too.", "Densities of states are of both spins, and are converged to about 5%, except beside narrow peaks and in dips. Those at the Fermi level are averaged over about 0.1 eV, so beside a steep edge they take in its tail.", "The rest of the states lies in shells that aren't named, such as most elements' outer s, or in no orbital, as between the atoms. Most metals' empty p shells aren't projected on, so their neighbours' counts and shares take in part of that weight.", "The d shell of La is wide enough to take in part of the neighbours' states, so its weight in the filled states and at the Fermi level can be too high.", "The f shell of La is empty in the free atom, so its count is mixed in from other states, and its weight in the filled states and at the Fermi level depends much on the projection.", "These states are calculated without spin–orbit coupling, which would split Sn 5p."], "values": {"filled_shells": {"La 5d": {"electrons_per_atom": 2.0, "centre_eV": -1.94, "lower_mark_eV": null, "upper_mark_eV": -0.6}, "La 4f": {"electrons_per_atom": 0.1, "centre_eV": -1.36, "lower_mark_eV": -3.8, "upper_mark_eV": -0.5}, "Sn 5s": {"electrons_per_atom": 1.4, "centre_eV": -6.98, "lower_mark_eV": -7.4, "upper_mark_eV": -6.3}, "Sn 5p": {"electrons_per_atom": 3.0, "centre_eV": -1.6, "lower_mark_eV": -2.7, "upper_mark_eV": -0.8}, "As 4s": {"electrons_per_atom": 1.6, "centre_eV": -10.62, "lower_mark_eV": -10.6, "upper_mark_eV": -10.5}, "As 4p": {"electrons_per_atom": 3.8, "centre_eV": -2.74, "lower_mark_eV": -3.2, "upper_mark_eV": -1.7}}, "states_at_the_fermi_level_per_eV_per_atom": 0.84, "mean_states_per_eV_per_atom_in_ranges_from_the_fermi_level": {"−1.5 to 0 eV": 0.72, "−0.3 to 0 eV": 0.24, "0 to 0.3 eV": 1.1, "0 to 1.5 eV": 1.32}, "shares_at_the_fermi_level_percent": {"La 5d": 84, "La 4f": 6, "Sn 5p": 5, "the rest": 5}, "states_at_the_fermi_level_per_eV_per_atom_of_its_element": {"La 5d": 1.24, "La 4f": 0.081, "Sn 5s": 0.01, "Sn 5p": 0.11, "As 4s": 0.01, "As 4p": 0.055}}, "structure": {"cell": {"a": 9.729, "c": 9.782}, "sites": [["La", "8g", 0.0702, 0.3207, 0.9449], ["La", "8g", 0.0687, 0.1907, 0.3028], ["Sn", "2a", 0, 0, 0], ["Sn", "8g", 0.1237, 0.2488, 0.6253], ["As", "2c", 0, 0.5, 0.25]], "relaxed_in": "r²SCAN", "starting_structure": "a guess, made by putting other elements into a known structure and scaling its cell"}, "ground_state": {"method": "r²SCAN", "program": "our DFT code", "energy_above_hull_meV_per_atom": 25, "magnetic_order": "none"}, "notes_on_the_results": {"notes": ["Part of La 5d lies far down, among the s bands, which pull its lower mark down to −5.7 eV, so that isn't given as a value.", "Within 1.5 eV of the Fermi level the density of states, per eV and atom and averaged over about 0.1 eV, is highest (3.89) at the upper end of that range. Within 1.5 eV of the Fermi level it is lowest (0.032) at −0.30 eV."]}, "run_times": {"this_property": ["Our DFT code, r²SCAN single point with density of states (14 atoms, 5×5×5 k-mesh, 10×10×10 k-mesh for the density of states): 2.4 min on 16 vCPUs (AMD EPYC)."]}}